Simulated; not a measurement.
{"series": "Adsorption of the methylchlorosilanes on Si(100)-(2×1), with one H on each dimer atom, beyond DFT", "what_changes": "the number of Cl", "about": "These values are gathered from the members' own records, and the series may have further members that aren't given here. A pair of members is compared in the methods that have both. The methods disagree on it if two put it in opposite orders, each by more than any stated margin, and it's otherwise too close to tell if one is within that margin. Signs are counted likewise. A percentage is null where the mean size is within the margin. Agreement between methods doesn't show that they're right.", "quantities": [{"quantity": "adsorption energy, in eV", "methods_and_checks": ["Plane-wave PAW DFT, with one adsorbate in a periodic slab's cell. A learned potential proposed the poses, r²SCAN+rVV10 relaxed the best, and the other functionals took its lowest structure, which they relaxed again on metals and left as it was elsewhere, so another form may be lower in them. Each value is for the lowest structure found in which the adsorbate stays whole, counted from the clean slab and the free adsorbate, and is negative for binding. A member that reacted in every start, or in effect in its lowest structure, is missing. Reactions weren't searched for and no barrier was calculated, so a member with no remark on a lower product may be only metastable too. Members can also differ in their cell, as each one's coverage shows, and unlike surfaces in their slab's thickness and in how fully they're ended. The methods beyond DFT are single points on r²SCAN+rVV10's structures. The RPA takes the whole slab and PBEsol's orbitals, and rSE adds renormalised single excitations. A CCSD(T)-corrected value is RPA+rSE's on the slab, or failing that r²SCAN+rVV10's, plus CCSD(T)'s difference from it on a capped cluster."], "members": [{"member": "SiMe3Cl", "note": "0.8 per nm²; no bond to the surface; in r²SCAN+rVV10 its class is unchecked against measurements; in CCSD(T) its class is unchecked against measurements", "CCSD(T)-corrected": -0.3, "RPA+rSE": -0.3, "RPA": -0.23, "r²SCAN+rVV10": -0.3, "rev-vdW-DF2": -0.31, "RPBE-D3": -0.3, "HSE06-D3": -0.41, "ωB97M-V": -0.38}, {"member": "SiCl4", "note": "0.8 per nm²; no bond to the surface; in r²SCAN+rVV10 its class is unchecked against measurements; in CCSD(T) its class is unchecked against measurements", "CCSD(T)-corrected": -0.32, "RPA+rSE": -0.32, "RPA": -0.25, "r²SCAN+rVV10": -0.3, "rev-vdW-DF2": -0.3, "RPBE-D3": -0.29, "HSE06-D3": -0.46, "ωB97M-V": -0.4}], "agreement": {"margin": 0.05, "all methods": {"on_each_member's_sign": {"agree": 2, "disagree": 0}, "on_each_pair's_order": {"agree": 0, "disagree": 0, "too_close_to_tell": 1}}, "RPA+rSE against CCSD(T)-corrected": {"on_each_member's_sign": {"agree": 2, "disagree": 0}, "on_each_pair's_order": {"agree": 0, "disagree": 0, "too_close_to_tell": 1}, "mean_difference": 0.0, "mean_absolute_difference_as_percent_of_the_mean_size": 0.0, "mean_absolute_difference_in_changes_between_members_as_percent_of_their_mean_size": null}, "RPA against CCSD(T)-corrected": {"on_each_member's_sign": {"agree": 2, "disagree": 0}, "on_each_pair's_order": {"agree": 0, "disagree": 0, "too_close_to_tell": 1}, "mean_difference": 0.07, "mean_absolute_difference_as_percent_of_the_mean_size": 22.6, "mean_absolute_difference_in_changes_between_members_as_percent_of_their_mean_size": null}, "r²SCAN+rVV10 against CCSD(T)-corrected": {"on_each_member's_sign": {"agree": 2, "disagree": 0}, "on_each_pair's_order": {"agree": 0, "disagree": 0, "too_close_to_tell": 1}, "mean_difference": 0.01, "mean_absolute_difference_as_percent_of_the_mean_size": 3.2, "mean_absolute_difference_in_changes_between_members_as_percent_of_their_mean_size": null}, "rev-vdW-DF2 against CCSD(T)-corrected": {"on_each_member's_sign": {"agree": 2, "disagree": 0}, "on_each_pair's_order": {"agree": 0, "disagree": 0, "too_close_to_tell": 1}, "mean_difference": 0.005, "mean_absolute_difference_as_percent_of_the_mean_size": 4.8, "mean_absolute_difference_in_changes_between_members_as_percent_of_their_mean_size": null}, "RPBE-D3 against CCSD(T)-corrected": {"on_each_member's_sign": {"agree": 2, "disagree": 0}, "on_each_pair's_order": {"agree": 0, "disagree": 0, "too_close_to_tell": 1}, "mean_difference": 0.015, "mean_absolute_difference_as_percent_of_the_mean_size": 4.8, "mean_absolute_difference_in_changes_between_members_as_percent_of_their_mean_size": null}, "HSE06-D3 against CCSD(T)-corrected": {"on_each_member's_sign": {"agree": 2, "disagree": 0}, "on_each_pair's_order": {"agree": 0, "disagree": 0, "too_close_to_tell": 1}, "mean_difference": -0.125, "mean_absolute_difference_as_percent_of_the_mean_size": 40.3, "mean_absolute_difference_in_changes_between_members_as_percent_of_their_mean_size": null}, "ωB97M-V against CCSD(T)-corrected": {"on_each_member's_sign": {"agree": 2, "disagree": 0}, "on_each_pair's_order": {"agree": 0, "disagree": 0, "too_close_to_tell": 1}, "mean_difference": -0.08, "mean_absolute_difference_as_percent_of_the_mean_size": 25.8, "mean_absolute_difference_in_changes_between_members_as_percent_of_their_mean_size": null}}}]}